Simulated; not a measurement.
{"material": "I4/mcm Ba₃SiO₅(110) on R-3m B₆O(01-12)", "family": "junctions of semiconductors and insulators", "design": {"substrate": "B6O", "film": "Ba3SiO5", "fit": 1}, "method": "One abrupt interface between two stoichiometric slabs in vacuum, at 0 K, with the film strained to the substrate. Indices are on the axes of each space group's standard setting. Each crystal was relaxed beforehand in r²SCAN+rVV10 in VASP. The learned potential PET-MAD ranked its faces and endings, and with D3 chose the arrangement, and but for magnetic metals and some other magnets set the film's thinning and inner displacements and each slab's far face, which DFT holds as they are. r²SCAN+rVV10 in our DFT code (PAW, 480 eV, dipole correction) relaxed up to 6 Å on each side of the interface, and the same atoms of each slab alone, for up to three pairs of endings. The values are those of the pair with the highest work of separation less the cost of its two cuts, which is the potential's less what the bare slabs gain in DFT. Band edges are those of the unstrained bulk crystals in HSE06, plus any spin–orbit shift from r²SCAN in VASP, lined up by the atoms' potentials in each slab's middle, and followed to the interface along any field there.", "check_against_measurements": {"summary": "The valence offsets were compared with published measurements on 103 pairs, whatever face was measured, and the conduction offsets on 40, many of them derived from measured gaps. They were 0.91 and 0.93 eV off (root mean square). Half of the valence offsets were within 0.38 eV, but 19 missed by over 1 eV, and the worst by 3.9 eV. Sorted afterwards, those with a face that is said to be made neutral by a partly filled plane, or with a warning of a field, did no better than predicting no change, and those with a gap of over 6 eV were about 1.2 eV off. The work and the dipole are unchecked. About a fifth of the library was added after this comparison: most of its magnets, ordered alloys and semimetals, every crystal of over 24 atoms, and those with Pr, Nd or a noble gas.", "properties": {"valence offset": {"bar": "missed, with a mean error in a change of 0.92 eV, against a bar of 0.35 and 1.76 for predicting no change", "least_change_taken_as_resolved": "0.95 eV"}, "conduction offset": {"bar": "missed, with a mean error in a change of 0.70 eV, against a bar of 0.35 and 1.42 for predicting no change", "least_change_taken_as_resolved": "0.95 eV"}}}, "known_limit": "Our DFT code often warns that a k-mesh, which is shifted off Γ, lacks the crystal's symmetry. For 107 bulk crystals with that warning, the HSE06 gaps were within 0.1 eV of VASP's. Its effect on the slabs is untested.", "warnings": ["Nothing tests how far the two crystals would react in time, or whether this interface could be grown. Other faces, endings or oxygen contents can give very different values."], "substrate": {"formula": "B6O", "space_group": "R-3m", "lattice_lengths_A": [5.373, 5.373, 12.259], "face": "(01-12)", "cells_in_the_ending": 1, "outer_planes_before_relaxing": "B₃, O at 0.6 Å, B₂ at 1.0 Å, B₂ at 1.5 Å", "on_the_relaxed_bare_face": "each element's outermost atom lies at a depth of 0.0 Å for B and 0.5 Å for O", "hse06_gap_eV": 2.8, "r2scan_rvv10_gap_without_spin_orbit_coupling_eV": 2.11, "spin_orbit_coupling_included": false, "bare_ionisation_energy_eV": 6.37, "bare_electron_affinity_eV": 3.56}, "film": {"formula": "Ba3SiO5", "space_group": "I4/mcm", "lattice_lengths_A": [7.252, 7.252, 11.241], "face": "(110)", "cells_in_the_ending": 1, "outer_planes_before_relaxing": "Ba₂O₂, Ba at 0.7 Å, O₂ at 1.3 Å, Ba₂Si₂O₄ at 2.6 Å", "on_the_relaxed_bare_face": "each element's outermost atom lies at a depth of 0.0 Å for O, 0.1 Å for Ba and 2.6 Å for Si", "note": "The lattice lengths are the unstrained crystal's, and the bare levels the strained film's.", "hse06_gap_eV": 4.94, "r2scan_rvv10_gap_without_spin_orbit_coupling_eV": 3.93, "spin_orbit_coupling_included": true, "bare_ionisation_energy_eV": 4.56, "bare_electron_affinity_eV": -0.38}, "fit": "1 cell of Ba₃SiO₅(110) on 2 of B₆O(01-12), with [1-1-1] along [2-201], in 55.1 Å² and 212 atoms; the film is strained by +0.1% and −4.4% in the plane and +2.4% along its normal", "values": {"valence_offset_eV": -1.57, "conduction_offset_eV": 0.56, "work_of_separation_J_per_m2": 2.41, "shortest_distance_across_A": 1.45, "interface_dipole_eV": -3.38, "alignment": "straddling (type I), with the lower conduction edge in B₆O and the higher valence edge in B₆O"}, "standard_errors": {}, "definitions": {"valence_offset_eV": "The film's valence edge less the substrate's.", "conduction_offset_eV": "The film's conduction edge less the substrate's.", "work_of_separation_J_per_m2": "The energy to part the interface into two relaxed slabs, with the film still strained.", "shortest_distance_across_A": "The shortest distance between an atom of the substrate and one of the film.", "interface_dipole_eV": "How far joining raises the film's levels against the substrate's, from where a common vacuum level puts them."}, "search": ["the learned potential PET-MAD, with D3's dispersion, relaxed 32 placings of 3 pairs of endings, and has a work of separation of 2.80 J/m² for this one", "B₆O ends, before relaxing and in one cell of its face, in B₃, O at 0.6 Å, B₂ at 1.0 Å, B₂ at 1.5 Å", "Ba₃SiO₅ ends, before relaxing and in one cell of its face, in Ba₂O₂, Ba at 0.7 Å, O₂ at 1.3 Å, Ba₂Si₂O₄ at 2.6 Å"], "other_endings": ["in the same DFT with Ba₃SiO₅ ending in Ba, O₂ at 0.6 Å, Ba₂Si₂O₄ at 1.9 Å, which ranks 0.65 J/m² behind: valence offset −0.62 eV, conduction offset +1.52 eV, dipole −2.63 eV and work of separation 1.77 J/m², with a bare ionisation energy of 4.36 eV for Ba₃SiO₅ and O–B nearest across (its joined cell's furthest atom, of O, moved 0.81 Å)", "in the same DFT with Ba₃SiO₅ ending in BaO, Ba at 0.7 Å, O₂ at 1.3 Å, Ba₂Si₂O₄ at 2.6 Å (the cut goes through a plane of Ba₂O₂, and leaves it partly filled, with BaO), which ranks 0.97 J/m² behind: valence offset −0.45 eV, conduction offset +1.69 eV, dipole −2.63 eV and work of separation 1.44 J/m², with a bare ionisation energy of 4.18 eV for Ba₃SiO₅ and O–B nearest across (its joined cell's furthest atom, of O, moved 0.56 Å)"], "bonding": "shortest distance across 1.45 Å (O–B, the film's atom first); contacts within 1.17 times their covalent radii and 0.7 Å of both atoms' shortest: O–B 3.6 per nm² at 1.45 Å, Ba–O 3.6 per nm² at 2.49–2.50 Å, Ba–B 10.9 per nm² at 3.02–3.16 Å", "structure": {"cell_A": [[5.13, 5.373, 0.0], [-5.13, 5.373, 0.0], [0.0, 0.0, 53.76]], "symbols": "B B B O B B B B B B O B B B B B B O B B B B B B O B B B B B B O B B B B B B O B B B B B B O B B B B B B O B B B B B B O B B B B B B O B B B B B B O B B B B B B O B B B B B B O B B B B B B O B B B B B B O B B B B B B O B B B B B B O B B B B B B O B B B B B B O B B B B B B O B B B Ba O O Ba Ba Si Si O O O O O O Ba Ba Ba O O Ba O O Ba Ba Si Si O O O O O O Ba Ba Ba O O Ba O O Ba Ba Si Si O O O O O O Ba Ba Ba O O Ba O O Ba Ba Si Si O O O O O O Ba Ba Ba O O", "substrate_atoms": 140, "positions_from_the_learned_potential_A": [[0.87, 2.69, 7.15], [-2.88, 7.25, 7.41], [2.25, 3.5, 7.42], [-5.01, 5.37, 7.72], [0.74, 1.2, 8.08], [0.74, 4.17, 8.08], [-1.82, 8.06, 8.51], [-0.18, 8.06, 8.54], [2.32, 4.12, 9.02], [-2.81, 6.62, 9.01], [-2.19, 5.37, 9.47], [0.78, 3.56, 9.78], [0.78, 1.81, 9.78], [2.29, 2.69, 10.03], [-1.47, 5.37, 10.76], [0.05, 4.48, 10.99], [0.05, 0.9, 10.99], [-2.13, 8.06, 11.34], [3.64, 3.96, 11.78], [-1.49, 6.78, 11.78], [-4.15, 5.37, 12.22], [-2.47, 5.37, 12.25], [0.01, 1.41, 12.69], [0.01, 3.96, 12.69], [0.63, 2.69, 13.14], [-1.53, 6.26, 13.48], [3.6, 4.48, 13.48], [-0.02, 5.37, 13.73], [1.34, 2.69, 14.45], [-2.27, 7.17, 14.7], [2.86, 3.58, 14.7], [-4.44, 5.37, 15.04], [-3.81, 6.65, 15.49], [1.32, 4.1, 15.49], [-1.34, 8.06, 15.93], [0.35, 2.69, 15.96], [2.82, 4.1, 16.4], [-2.31, 6.65, 16.4], [-1.69, 5.37, 16.85], [1.28, 3.58, 17.19], [1.28, 1.8, 17.19], [-2.33, 8.06, 17.44], [-0.98, 5.37, 18.16], [0.54, 4.48, 18.41], [0.54, 0.89, 18.41], [-1.62, 8.06, 18.75], [-1.0, 9.33, 19.2], [-1.0, 6.78, 19.2], [-3.66, 5.37, 19.63], [-1.97, 5.37, 19.67], [0.5, 1.41, 20.1], [0.5, 3.96, 20.1], [1.13, 2.69, 20.54], [-1.04, 6.27, 20.9], [4.09, 4.48, 20.9], [-4.65, 5.37, 21.14], [1.83, 2.69, 21.84], [-1.78, 7.19, 22.11], [3.35, 3.56, 22.11], [-3.92, 5.37, 22.43], [-3.31, 6.64, 22.88], [1.82, 4.11, 22.88], [-0.84, 8.06, 23.33], [0.83, 2.69, 23.39], [3.37, 4.14, 23.78], [-1.76, 6.61, 23.79], [-1.13, 5.37, 24.1], [1.89, 3.49, 24.49], [-3.24, 7.26, 24.49], [-1.74, 8.06, 24.97], [0.87, 8.06, 7.15], [2.25, 7.25, 7.41], [-2.88, 3.5, 7.42], [0.12, 5.37, 7.72], [0.74, 6.57, 8.08], [0.74, 9.55, 8.08], [-1.82, 2.69, 8.51], [-0.18, 2.69, 8.54], [-2.81, 4.12, 9.02], [2.32, 6.62, 9.01], [2.94, 5.37, 9.47], [0.78, 8.94, 9.78], [0.78, 7.18, 9.78], [2.29, 8.06, 10.03], [3.66, 5.37, 10.76], [0.05, 9.85, 10.99], [0.05, 6.27, 10.99], [-2.13, 2.69, 11.34], [-1.49, 3.96, 11.78], [3.64, 6.78, 11.78], [0.98, 5.37, 12.22], [2.67, 5.37, 12.25], [0.01, 6.78, 12.69], [0.01, 9.33, 12.69], [0.63, 8.06, 13.14], [3.6, 6.26, 13.48], [-1.53, 4.48, 13.48], [5.11, 5.37, 13.73], [1.34, 8.06, 14.45], [2.86, 7.17, 14.7], [-2.27, 3.58, 14.7], [0.69, 5.37, 15.04], [1.32, 6.65, 15.49], [-3.81, 4.1, 15.49], [-1.34, 2.69, 15.93], [0.35, 8.06, 15.96], [-2.31, 4.1, 16.4], [2.82, 6.65, 16.4], [3.44, 5.37, 16.85], [1.28, 8.95, 17.19], [1.28, 7.17, 17.19], [-2.33, 2.69, 17.44], [4.15, 5.37, 18.16], [0.54, 9.86, 18.41], [0.54, 6.26, 18.41], [-1.62, 2.69, 18.75], [-1.0, 3.96, 19.2], [-1.0, 1.41, 19.2], [1.47, 5.37, 19.63], [3.16, 5.37, 19.67], [0.5, 6.78, 20.1], [0.5, 9.33, 20.1], [1.14, 8.06, 20.52], [4.09, 6.27, 20.9], [-1.04, 4.48, 20.9], [0.48, 5.37, 21.14], [1.84, 8.06, 21.83], [3.35, 7.19, 22.1], [-1.77, 3.56, 22.1], [1.21, 5.37, 22.43], [1.82, 6.65, 22.86], [-3.31, 4.1, 22.86], [-0.84, 2.69, 23.35], [0.83, 8.06, 23.35], [-1.78, 4.13, 23.78], [3.36, 6.61, 23.78], [4.01, 5.38, 24.1], [-3.29, 3.51, 24.48], [1.84, 7.22, 24.48], [-1.79, 2.69, 24.94], [1.41, 2.69, 46.61], [-3.71, 4.4, 46.16], [1.41, 6.36, 46.16], [-1.96, 2.69, 44.99], [-0.34, 8.07, 44.99], [1.41, 5.3, 44.96], [-3.71, 5.46, 44.95], [-2.43, 6.5, 44.99], [0.13, 4.26, 45.0], [0.14, 1.13, 45.0], [2.69, 4.26, 45.0], [1.4, 6.16, 43.55], [-3.71, 4.6, 43.55], [1.41, 2.7, 42.95], [3.98, 5.38, 42.3], [-1.15, 5.38, 42.31], [-1.1, 8.06, 42.34], [-1.21, 2.7, 42.34], [1.41, 8.07, 41.59], [1.45, 4.44, 40.97], [-3.75, 6.33, 40.97], [-1.85, 8.05, 39.64], [-0.45, 2.71, 39.64], [-3.73, 5.37, 39.64], [1.43, 5.39, 39.64], [2.72, 6.38, 39.64], [0.1, 9.76, 39.64], [0.08, 6.32, 39.64], [-2.39, 4.44, 39.64], [-3.75, 6.33, 38.31], [1.45, 4.44, 38.31], [1.41, 8.07, 37.72], [-1.15, 5.38, 37.01], [3.98, 5.38, 37.02], [-1.15, 2.69, 37.02], [-1.15, 8.06, 37.02], [1.41, 2.69, 36.31], [-3.68, 4.44, 35.72], [1.38, 6.33, 35.72], [-1.85, 2.67, 34.39], [-0.45, 8.08, 34.39], [1.4, 5.37, 34.39], [-3.71, 5.39, 34.39], [-2.41, 6.38, 34.39], [0.1, 4.39, 34.39], [0.08, 0.94, 34.39], [2.74, 4.44, 34.39], [1.38, 6.33, 33.06], [-3.68, 4.44, 33.06], [1.41, 2.69, 32.47], [3.97, 5.38, 31.77], [-1.15, 5.38, 31.79], [-1.2, 8.07, 31.69], [-1.11, 2.69, 31.69], [1.41, 8.07, 31.08], [1.42, 4.46, 30.45], [-3.72, 6.28, 30.46], [-1.95, 8.06, 29.08], [-0.39, 2.7, 29.12], [-3.72, 5.32, 29.14], [1.42, 5.44, 29.15], [2.74, 6.42, 29.16], [0.09, 9.72, 29.13], [0.09, 6.4, 29.15], [-2.4, 4.36, 29.13], [-3.73, 6.25, 27.81], [1.43, 4.54, 27.8], [1.38, 8.07, 27.29], [-1.02, 5.33, 26.63], [4.07, 5.41, 26.63], [-1.3, 2.69, 26.27], [-1.09, 8.06, 26.22]], "relaxed_positions_A": [[0.87, 2.69, 7.15], [-2.88, 7.25, 7.41], [2.25, 3.5, 7.42], [-5.01, 5.37, 7.72], [0.74, 1.2, 8.08], [0.74, 4.17, 8.08], [-1.82, 8.06, 8.51], [-0.18, 8.06, 8.54], [2.32, 4.12, 9.02], [-2.81, 6.62, 9.01], [-2.19, 5.37, 9.47], [0.78, 3.56, 9.78], [0.78, 1.81, 9.78], [2.29, 2.69, 10.03], [-1.47, 5.37, 10.76], [0.05, 4.48, 10.99], [0.05, 0.9, 10.99], [-2.13, 8.06, 11.34], [3.64, 3.96, 11.78], [-1.49, 6.78, 11.78], [-4.15, 5.37, 12.22], [-2.47, 5.37, 12.25], [0.01, 1.41, 12.69], [0.01, 3.96, 12.69], [0.63, 2.69, 13.14], [-1.53, 6.26, 13.48], [3.6, 4.48, 13.48], [-0.02, 5.37, 13.73], [1.34, 2.69, 14.45], [-2.27, 7.17, 14.7], [2.86, 3.58, 14.7], [-4.44, 5.37, 15.04], [-3.81, 6.65, 15.49], [1.32, 4.1, 15.49], [-1.34, 8.06, 15.93], [0.35, 2.69, 15.96], [2.82, 4.1, 16.4], [-2.31, 6.65, 16.4], [-1.69, 5.37, 16.85], [1.28, 3.58, 17.19], [1.28, 1.8, 17.19], [-2.33, 8.06, 17.44], [-0.98, 5.37, 18.16], [0.54, 4.48, 18.41], [0.54, 0.89, 18.41], [-1.62, 8.06, 18.75], [-1.0, 9.33, 19.2], [-1.0, 6.78, 19.2], [-3.66, 5.37, 19.63], [-1.97, 5.37, 19.67], [0.5, 1.41, 20.1], [0.5, 3.96, 20.1], [1.13, 2.69, 20.54], [-1.04, 6.26, 20.9], [4.09, 4.48, 20.9], [-4.64, 5.37, 21.14], [1.83, 2.69, 21.85], [-1.78, 7.19, 22.11], [3.35, 3.56, 22.12], [-3.91, 5.38, 22.44], [-3.31, 6.65, 22.9], [1.82, 4.1, 22.9], [-0.81, 8.06, 23.34], [0.86, 2.69, 23.37], [3.38, 4.13, 23.8], [-1.75, 6.62, 23.8], [-1.12, 5.37, 24.11], [1.9, 3.49, 24.54], [-3.23, 7.26, 24.53], [-1.71, 8.06, 24.95], [0.87, 8.06, 7.15], [2.25, 7.25, 7.41], [-2.88, 3.5, 7.42], [0.12, 5.37, 7.72], [0.74, 6.57, 8.08], [0.74, 9.55, 8.08], [-1.82, 2.69, 8.51], [-0.18, 2.69, 8.54], [-2.81, 4.12, 9.02], [2.32, 6.62, 9.01], [2.94, 5.37, 9.47], [0.78, 8.94, 9.78], [0.78, 7.18, 9.78], [2.29, 8.06, 10.03], [3.66, 5.37, 10.76], [0.05, 9.85, 10.99], [0.05, 6.27, 10.99], [-2.13, 2.69, 11.34], [-1.49, 3.96, 11.78], [3.64, 6.78, 11.78], [0.98, 5.37, 12.22], [2.67, 5.37, 12.25], [0.01, 6.78, 12.69], [0.01, 9.33, 12.69], [0.63, 8.06, 13.14], [3.6, 6.26, 13.48], [-1.53, 4.48, 13.48], [5.11, 5.37, 13.73], [1.34, 8.06, 14.45], [2.86, 7.17, 14.7], [-2.27, 3.58, 14.7], [0.69, 5.37, 15.04], [1.32, 6.65, 15.49], [-3.81, 4.1, 15.49], [-1.34, 2.69, 15.93], [0.35, 8.06, 15.96], [-2.31, 4.1, 16.4], [2.82, 6.65, 16.4], [3.44, 5.37, 16.85], [1.28, 8.95, 17.19], [1.28, 7.17, 17.19], [-2.33, 2.69, 17.44], [4.15, 5.37, 18.16], [0.54, 9.86, 18.41], [0.54, 6.26, 18.41], [-1.62, 2.69, 18.75], [-1.0, 3.96, 19.2], [-1.0, 1.41, 19.2], [1.47, 5.37, 19.63], [3.16, 5.37, 19.67], [0.5, 6.78, 20.1], [0.5, 9.33, 20.1], [1.14, 8.06, 20.52], [4.1, 6.26, 20.9], [-1.03, 4.49, 20.9], [0.49, 5.37, 21.14], [1.84, 8.06, 21.83], [3.36, 7.19, 22.11], [-1.77, 3.55, 22.11], [1.22, 5.37, 22.44], [1.82, 6.64, 22.87], [-3.31, 4.1, 22.86], [-0.81, 2.69, 23.37], [0.85, 8.06, 23.31], [-1.76, 4.14, 23.79], [3.37, 6.61, 23.79], [4.01, 5.38, 24.11], [-3.27, 3.5, 24.47], [1.86, 7.25, 24.48], [-1.77, 2.69, 24.93], [1.38, 2.69, 46.62], [-3.74, 4.4, 46.17], [1.38, 6.36, 46.17], [-1.99, 2.68, 45.0], [-0.37, 8.07, 45.0], [1.38, 5.3, 44.97], [-3.74, 5.45, 44.96], [-2.47, 6.5, 45.0], [0.1, 4.25, 45.01], [0.11, 1.12, 45.0], [2.66, 4.26, 45.01], [1.37, 6.16, 43.56], [-3.74, 4.59, 43.55], [1.38, 2.69, 42.96], [3.95, 5.38, 42.3], [-1.18, 5.38, 42.32], [-1.13, 8.06, 42.35], [-1.24, 2.7, 42.35], [1.38, 8.07, 41.6], [1.42, 4.43, 40.98], [-3.79, 6.32, 40.98], [-1.88, 8.05, 39.65], [-0.49, 2.71, 39.65], [-3.76, 5.37, 39.65], [1.39, 5.39, 39.65], [2.69, 6.38, 39.65], [0.07, 9.76, 39.64], [0.05, 6.31, 39.65], [-2.42, 4.44, 39.65], [-3.78, 6.32, 38.32], [1.42, 4.44, 38.32], [1.38, 8.06, 37.73], [-1.19, 5.38, 37.02], [3.95, 5.38, 37.03], [-1.18, 2.69, 37.02], [-1.18, 8.06, 37.02], [1.38, 2.69, 36.31], [-3.71, 4.43, 35.73], [1.34, 6.32, 35.73], [-1.88, 2.67, 34.4], [-0.49, 8.08, 34.4], [1.37, 5.37, 34.4], [-3.74, 5.39, 34.4], [-2.44, 6.38, 34.4], [0.07, 4.39, 34.4], [0.05, 0.94, 34.4], [2.71, 4.44, 34.4], [1.35, 6.32, 33.07], [-3.71, 4.44, 33.07], [1.38, 2.69, 32.48], [3.94, 5.37, 31.74], [-1.19, 5.38, 31.75], [-1.23, 8.07, 31.73], [-1.14, 2.69, 31.73], [1.37, 8.07, 31.09], [1.39, 4.45, 30.46], [-3.75, 6.3, 30.46], [-1.99, 8.06, 29.03], [-0.42, 2.7, 29.07], [-3.75, 5.31, 29.16], [1.39, 5.44, 29.17], [2.7, 6.42, 29.19], [0.05, 9.72, 29.18], [0.05, 6.4, 29.18], [-2.44, 4.34, 29.18], [-3.76, 6.2, 27.81], [1.39, 4.56, 27.81], [1.32, 8.07, 27.34], [-1.07, 5.33, 26.6], [4.03, 5.42, 26.61], [-1.35, 2.69, 26.32], [-1.07, 8.06, 26.24]], "largest_force_eV_per_A": 0.054}, "run_times": ["structure search with the learned potential PET-MAD and D3 (212 atoms): 568 s on 16 vCPUs (Intel Xeon).", "r²SCAN+rVV10 potentials and edges of a bulk crystal in our DFT code, 2 runs (14 to 18 atoms): 4 to 9 s each on 16 vCPUs (AMD EPYC).", "HSE06 band edges of a bulk crystal in our DFT code, 2 runs (14 to 18 atoms): 8 to 22 s each on 16 vCPUs (Intel Xeon).", "r²SCAN+rVV10 relaxation of a slab in our DFT code, 7 runs (72 to 212 atoms): 46 to 829 s each on 16 vCPUs (Intel Xeon).", "r²SCAN+rVV10 single point of a slab in our DFT code, 7 runs (72 to 212 atoms): 78 to 536 s each on 16 vCPUs (Intel Xeon)."]}